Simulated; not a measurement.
{"formula": "Li4MgCd3", "space_group": "P-4m2", "property": "plasma frequency and Fermi velocity", "method": {"name": "r²SCAN", "program": "The DFT code and BoltzTraP2 26.3.1", "known_error": "In our tests on 28 metals, its plasma frequencies missed the measured ones by 13% in the median and were mostly too high, most of all in the magnets Fe and FeSn, at 1.7 and 2.6 times the measured."}, "notes": ["BoltzTraP2 interpolated the bands from 330 irreducible k-points. The sums over the Fermi surface are at 300 K, without spin–orbit coupling. The plasma frequency is Drude's, unscreened. All electrons are taken to have one mean free path λ, which isn't calculated. Correlations that make electrons heavier are left out."], "caution": "The crystal's structure or ground state is in some doubt; see the notes after the results.", "structure": {"cell": {"a": 4.743, "c": 6.717}, "sites": [["Li", "1a", 0, 0, 0], ["Li", "1c", 0.5, 0.5, 0.5], ["Li", "2g", 0, 0.5, 0.2626], ["Mg", "1b", 0.5, 0.5, 0], ["Cd", "1d", 0, 0, 0.5], ["Cd", "2g", 0, 0.5, 0.7485]], "relaxed_in": "r²SCAN", "starting_structure": "a guess, made by putting other elements into another crystal's structure, and relaxing or resizing it with learned potentials"}, "values": {"plasma_frequency_eV": 6.72, "rms_fermi_velocity_1e5_m_per_s": 9.95, "resistivity_times_mean_free_path_1e-16_ohm_m2": 11.3, "lowest_plasma_frequency_eV": 6.4, "highest_plasma_frequency_eV": 6.87, "resistivity_times_mean_free_path_along_best_axis_1e-16_ohm_m2": 10.7, "resistivity_times_mean_free_path_along_worst_axis_1e-16_ohm_m2": 12.5}, "ground_state": {"method": "r²SCAN", "program": "dft", "energy_above_hull_meV_per_atom": 2, "magnetic_order": "none"}, "notes_on_the_results": {"notes": ["The plasma frequency is 6.87 eV in the ab plane and 6.40 along c, with a root mean square of 6.72. On their own k-mesh, these sums have 0.33 states per eV and atom at the Fermi level.", "The resistivity times λ is 10.7 × 10⁻¹⁶ Ω m² in the ab plane and 12.5 along c, with a harmonic mean of 11.3.", "The remaining notes are on the crystal's structure and ground state.", "Learned potentials relaxed some other structures of this formula and put them higher, and DFT didn't calculate them, so one may still be lower."]}, "run_times": {"this_property": ["r²SCAN single point with band energies, 2 runs (8 atoms, 294 k-points): 18 s (bands at 60 k-points) and 22 s (bands at 144 k-points) on 4 vCPUs (Intel Xeon).", "r²SCAN single point with band energies, 3 runs (8 atoms, 294 k-points): from 12 s (bands at 330 k-points) to 16 s (bands at 320 k-points) on 16 vCPUs (Intel Xeon), summing to 40 s.", "BoltzTraP2, band interpolation and Boltzmann transport, 3 runs (8 atoms): from 12 s (5 bands, 60 irreducible k-points) to 14 s (6 bands, 330 irreducible k-points) on 4 vCPUs (Intel Xeon), summing to 39 s.", "Together these used 16 vCPU-minutes."]}}